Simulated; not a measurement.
{"formula": "Hf4MnRu3", "space_group": "P4/mmm", "property": "plasma frequency and Fermi velocity", "method": {"name": "r²SCAN", "program": "The DFT code and BoltzTraP2 26.3.1", "known_error": "In our tests on 28 metals, its plasma frequencies missed the measured ones by 13% in the median and were mostly too high, most of all in the magnets Fe and FeSn, at 1.7 and 2.6 times the measured."}, "notes": ["BoltzTraP2 interpolated the bands from 2436 irreducible k-points. The sums over the Fermi surface are at 300 K, without spin–orbit coupling. The plasma frequency is Drude's, unscreened. All electrons are taken to have one mean free path λ, which isn't calculated. Correlations that make electrons heavier are left out.", "These are the figures of the magnetic order that is given, and can change much with that order."], "caution": "The crystal's structure or ground state is in some doubt; see the notes after the results.", "structure": {"cell": {"a": 3.206, "c": 12.873}, "sites": [["Hf", "2g", 0, 0, 0.1198], ["Hf", "2g", 0, 0, 0.3731], ["Mn", "1c", 0.5, 0.5, 0], ["Ru", "1d", 0.5, 0.5, 0.5], ["Ru", "2h", 0.5, 0.5, 0.2498]], "relaxed_in": "r²SCAN", "starting_structure": "a guess, made by putting other elements into a known structure and scaling its cell"}, "values": {"plasma_frequency_eV": 4.56, "rms_fermi_velocity_1e5_m_per_s": 5.7, "resistivity_times_mean_free_path_1e-16_ohm_m2": 16.3, "lowest_plasma_frequency_eV": 4.15, "highest_plasma_frequency_eV": 4.76, "resistivity_times_mean_free_path_along_best_axis_1e-16_ohm_m2": 14.6, "resistivity_times_mean_free_path_along_worst_axis_1e-16_ohm_m2": 21.3, "spin_polarisation_of_current_percent": -1}, "ground_state": {"method": "r²SCAN", "program": "dft", "energy_above_hull_meV_per_atom": 37, "magnetic_order": "ferromagnetic", "kind_of_order_is_decided_in_this_method": false}, "notes_on_the_results": {"notes": ["The plasma frequency is 4.76 eV in the ab plane and 4.15 along c, with a root mean square of 4.56.", "The resistivity times λ is 14.6 × 10⁻¹⁶ Ω m² in the ab plane and 21.3 along c, with a harmonic mean of 16.3.", "The mean plasma frequency is 3.21 eV for the majority spin and 3.25 eV for the minority spin, which add in squares. In these sums the two spins have 0.11 and 0.30 states per eV and atom, with root-mean-square velocities of 7.69 and 4.75 × 10⁵ m/s. With one relaxation time, the current's spin polarisation is 1%, in favour of the minority spin.", "The remaining notes are on the crystal's structure and ground state.", "The magnetic order is undecided, since the lowest states are too close to rank with confidence. DFT often gives a metal weak moments that the real one lacks, so this one's may not be real."]}, "run_times": {"this_property": ["r²SCAN single point with band energies, 13 runs (8 atoms, 676 k-points, spin-polarised): from 20 s (bands at 162 k-points) to 75 s (bands at 609 k-points) on 16 vCPUs, summing to 7.7 min.", "BoltzTraP2, band interpolation and Boltzmann transport, 5 runs (8 atoms): from 11 s (16 bands, 363 irreducible k-points) to 73 s (16 bands, 2,436 irreducible k-points) on 4 vCPUs (AMD EPYC), summing to 2.2 min.", "Together these used 2.2 vCPU-hours."]}}